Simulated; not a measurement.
{"series": "Diffusion of In along the Σ5 (310)[001] symmetric tilt boundary of metals", "what_changes": "the host", "about": "These values are gathered from the members' own records, and the series may have further members that aren't given here. A pair of members is compared in the methods that have both. The methods disagree on it if two put it in opposite orders, each by more than any stated margin, and it's otherwise too close to tell if one is within that margin. Signs are counted likewise. A percentage is null where the mean size is within the margin. Agreement between methods doesn't show that they're right.", "quantities": [{"quantity": "activation energy in the easiest direction, in eV", "methods_and_checks": [{"for": ["Ni (fcc)"], "about": "Each activation energy counts from the lowest state in its own cell, so a boundary that binds the mover can have a higher one than the crystal and still carry more. H, B, C, N and O were made to travel only as interstitials. This sort missed its lab check, of activation energies in metals. Differences between guests in one metal were off by 0.41 eV, or 148% of their measured size. Differences between metals' self-diffusion were off by 0.50 eV, or 54% of their measured size. Most guests' measurements are of the triple product, which includes segregation, and were compared with the route's top over the guest in the perfect crystal. The median of three of our higher-energy boundaries stood for a polycrystal. Each was taken in its easiest direction, though a real polycrystal needs the harder ones too."}, {"for": ["Cu (fcc)", "Mo (bcc)", "Rh (fcc)", "Ir (fcc)"], "about": "r²SCAN forms and saddles in the DFT code, from a learned potential's search, with the other methods as single points on those structures, scaled to their own lattices. They're at 0 K, with one defect in a small periodic cell. Each activation energy counts from the lowest state in its own cell, so a boundary that binds the mover can have a higher one than the crystal and still carry more. H, B, C, N and O were made to travel only as interstitials. This sort missed its lab check, of activation energies in metals. Differences between guests in one metal were off by 0.41 eV, or 148% of their measured size. Differences between metals' self-diffusion were off by 0.50 eV, or 54% of their measured size. Most guests' measurements are of the triple product, which includes segregation, and were compared with the route's top over the guest in the perfect crystal. The median of three of our higher-energy boundaries stood for a polycrystal. Each was taken in its easiest direction, though a real polycrystal needs the harder ones too."}], "members": [{"member": "Ni (fcc)"}, {"member": "Cu (fcc)", "r²SCAN": 1.6, "PBEsol": 1.62, "RPBE": 1.37}, {"member": "Mo (bcc)", "note": "For In as an interstitial, or on a site beside an interstitial Mo atom, at the boundary: its highest hop along [001] moves 5 atoms at once, by 9.7 Å in all, in a cell only 9.3 Å wide, so its barrier may depend on that width.", "r²SCAN": 3.26, "PBEsol": 3.13, "RPBE": 3.01}, {"member": "Rh (fcc)", "note": "For In as an interstitial, or on a site beside an interstitial Rh atom, at the boundary: its highest hop along [001] moves 7 atoms at once, by 9.8 Å in all, in a cell only 9.7 Å wide, so its barrier may depend on that width.", "r²SCAN": 1.98, "PBEsol": 2.09, "RPBE": 1.84}, {"member": "Ir (fcc)", "r²SCAN": 3.02, "PBEsol": 3.07, "RPBE": 2.8}]}, {"quantity": "segregation energy of the lowest state, in eV (negative where it's bound)", "methods_and_checks": [{"for": ["Ni (fcc)"], "about": "Each activation energy counts from the lowest state in its own cell, so a boundary that binds the mover can have a higher one than the crystal and still carry more. H, B, C, N and O were made to travel only as interstitials. This sort missed its lab check, of activation energies in metals. Differences between guests in one metal were off by 0.41 eV, or 148% of their measured size. Differences between metals' self-diffusion were off by 0.50 eV, or 54% of their measured size. Most guests' measurements are of the triple product, which includes segregation, and were compared with the route's top over the guest in the perfect crystal. The median of three of our higher-energy boundaries stood for a polycrystal. Each was taken in its easiest direction, though a real polycrystal needs the harder ones too."}, {"for": ["Cu (fcc)", "Mo (bcc)", "Rh (fcc)", "Ir (fcc)"], "about": "r²SCAN forms and saddles in the DFT code, from a learned potential's search, with the other methods as single points on those structures, scaled to their own lattices. They're at 0 K, with one defect in a small periodic cell. Each activation energy counts from the lowest state in its own cell, so a boundary that binds the mover can have a higher one than the crystal and still carry more. H, B, C, N and O were made to travel only as interstitials. This sort missed its lab check, of activation energies in metals. Differences between guests in one metal were off by 0.41 eV, or 148% of their measured size. Differences between metals' self-diffusion were off by 0.50 eV, or 54% of their measured size. Most guests' measurements are of the triple product, which includes segregation, and were compared with the route's top over the guest in the perfect crystal. The median of three of our higher-energy boundaries stood for a polycrystal. Each was taken in its easiest direction, though a real polycrystal needs the harder ones too."}], "members": [{"member": "Ni (fcc)"}, {"member": "Cu (fcc)", "r²SCAN": -1.05, "PBEsol": -1.07, "RPBE": -0.89}, {"member": "Mo (bcc)", "note": "For In as an interstitial, or on a site beside an interstitial Mo atom, at the boundary: its highest hop along [001] moves 5 atoms at once, by 9.7 Å in all, in a cell only 9.3 Å wide, so its barrier may depend on that width.", "r²SCAN": -0.61, "PBEsol": -0.59, "RPBE": -0.62}, {"member": "Rh (fcc)", "note": "For In as an interstitial, or on a site beside an interstitial Rh atom, at the boundary: its highest hop along [001] moves 7 atoms at once, by 9.8 Å in all, in a cell only 9.7 Å wide, so its barrier may depend on that width.", "r²SCAN": -0.68, "PBEsol": -0.77, "RPBE": -0.68}, {"member": "Ir (fcc)", "r²SCAN": -1.15, "PBEsol": -1.24, "RPBE": -1.17}]}, {"quantity": "activation energy in the easiest direction less the perfect crystal's, in eV", "methods_and_checks": [{"for": ["Ni (fcc)"], "about": "Each activation energy counts from the lowest state in its own cell, so a boundary that binds the mover can have a higher one than the crystal and still carry more. H, B, C, N and O were made to travel only as interstitials. This sort missed its lab check, of activation energies in metals. Differences between guests in one metal were off by 0.41 eV, or 148% of their measured size. Differences between metals' self-diffusion were off by 0.50 eV, or 54% of their measured size. Most guests' measurements are of the triple product, which includes segregation, and were compared with the route's top over the guest in the perfect crystal. The median of three of our higher-energy boundaries stood for a polycrystal. Each was taken in its easiest direction, though a real polycrystal needs the harder ones too."}, {"for": ["Cu (fcc)", "Mo (bcc)", "Rh (fcc)", "Ir (fcc)"], "about": "r²SCAN forms and saddles in the DFT code, from a learned potential's search, with the other methods as single points on those structures, scaled to their own lattices. They're at 0 K, with one defect in a small periodic cell. Each activation energy counts from the lowest state in its own cell, so a boundary that binds the mover can have a higher one than the crystal and still carry more. H, B, C, N and O were made to travel only as interstitials. This sort missed its lab check, of activation energies in metals. Differences between guests in one metal were off by 0.41 eV, or 148% of their measured size. Differences between metals' self-diffusion were off by 0.50 eV, or 54% of their measured size. Most guests' measurements are of the triple product, which includes segregation, and were compared with the route's top over the guest in the perfect crystal. The median of three of our higher-energy boundaries stood for a polycrystal. Each was taken in its easiest direction, though a real polycrystal needs the harder ones too."}], "members": [{"member": "Ni (fcc)"}, {"member": "Cu (fcc)", "r²SCAN": -0.09, "PBEsol": -0.18, "RPBE": -0.1}, {"member": "Mo (bcc)", "note": "For In as an interstitial, or on a site beside an interstitial Mo atom, at the boundary: its highest hop along [001] moves 5 atoms at once, by 9.7 Å in all, in a cell only 9.3 Å wide, so its barrier may depend on that width.", "r²SCAN": -0.85, "PBEsol": -0.81, "RPBE": -0.65}, {"member": "Rh (fcc)", "note": "For In as an interstitial, or on a site beside an interstitial Rh atom, at the boundary: its highest hop along [001] moves 7 atoms at once, by 9.8 Å in all, in a cell only 9.7 Å wide, so its barrier may depend on that width.", "r²SCAN": -1.45, "PBEsol": -1.68, "RPBE": -1.33}, {"member": "Ir (fcc)", "r²SCAN": -0.92, "PBEsol": -1.21, "RPBE": -0.88}]}, {"quantity": "activation energy of that mover's dilute flux in the easiest direction less the perfect crystal's, in eV (with the segregation energy counted)", "methods_and_checks": [{"for": ["Ni (fcc)"], "about": "Each activation energy counts from the lowest state in its own cell, so a boundary that binds the mover can have a higher one than the crystal and still carry more. H, B, C, N and O were made to travel only as interstitials. This sort missed its lab check, of activation energies in metals. Differences between guests in one metal were off by 0.41 eV, or 148% of their measured size. Differences between metals' self-diffusion were off by 0.50 eV, or 54% of their measured size. Most guests' measurements are of the triple product, which includes segregation, and were compared with the route's top over the guest in the perfect crystal. The median of three of our higher-energy boundaries stood for a polycrystal. Each was taken in its easiest direction, though a real polycrystal needs the harder ones too."}, {"for": ["Cu (fcc)", "Mo (bcc)", "Rh (fcc)", "Ir (fcc)"], "about": "r²SCAN forms and saddles in the DFT code, from a learned potential's search, with the other methods as single points on those structures, scaled to their own lattices. They're at 0 K, with one defect in a small periodic cell. Each activation energy counts from the lowest state in its own cell, so a boundary that binds the mover can have a higher one than the crystal and still carry more. H, B, C, N and O were made to travel only as interstitials. This sort missed its lab check, of activation energies in metals. Differences between guests in one metal were off by 0.41 eV, or 148% of their measured size. Differences between metals' self-diffusion were off by 0.50 eV, or 54% of their measured size. Most guests' measurements are of the triple product, which includes segregation, and were compared with the route's top over the guest in the perfect crystal. The median of three of our higher-energy boundaries stood for a polycrystal. Each was taken in its easiest direction, though a real polycrystal needs the harder ones too."}], "members": [{"member": "Ni (fcc)"}, {"member": "Cu (fcc)", "r²SCAN": -1.15, "PBEsol": -1.25, "RPBE": -0.98}, {"member": "Mo (bcc)", "note": "For In as an interstitial, or on a site beside an interstitial Mo atom, at the boundary: its highest hop along [001] moves 5 atoms at once, by 9.7 Å in all, in a cell only 9.3 Å wide, so its barrier may depend on that width.", "r²SCAN": -1.45, "PBEsol": -1.4, "RPBE": -1.27}, {"member": "Rh (fcc)", "note": "For In as an interstitial, or on a site beside an interstitial Rh atom, at the boundary: its highest hop along [001] moves 7 atoms at once, by 9.8 Å in all, in a cell only 9.7 Å wide, so its barrier may depend on that width.", "r²SCAN": -2.13, "PBEsol": -2.45, "RPBE": -2.01}, {"member": "Ir (fcc)", "r²SCAN": -2.07, "PBEsol": -2.44, "RPBE": -2.04}]}]}